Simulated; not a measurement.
{"formula": "TlLu(CO3)2", "space_group": "C2/c", "property": "effective masses", "method": {"name": "r²SCAN without spin–orbit coupling or phonons, as the bare bands' conductivity masses, averaged over each edge's carriers at 300 K", "program": "The DFT code and BoltzTraP2 26.3.1"}, "notes": ["A carrier's mass is the harmonic mean over directions.", "The distance to the next band is the least at one k-point, among the states within 0.1 eV of the edge.", "Spin–orbit coupling on its heavy atoms can change the masses markedly.", "r²SCAN puts lutetium's filled 4f level too high, so it may form the valence top here or mix into it, where a real crystal's doesn't.", "Coordinates of k are in the reciprocal axes of the conventional cell.", "The remaining notes are on the crystal's structure and ground state.", "The gap in r²SCAN is typically 20 to 30% too narrow, by our tests.", "With spin–orbit coupling a gap in r²SCAN is usually too narrow, so it needn't be nearer the real one than the gap without."], "caution": "Some of these results are doubtful; see the notes after them.", "structure": {"cell": {"a": 8.698, "b": 9.857, "c": 6.881, "beta": 108.09}, "sites": [["Tl", "4e", 0, 0.1018, 0.25], ["Lu", "4e", 0, 0.6622, 0.25], ["C", "8f", 0.2081, 0.3874, 0.2247], ["O", "8f", 0.094, 0.3302, 0.0827], ["O", "8f", 0.1594, 0.1769, 0.6918], ["O", "8f", 0.1907, 0.4925, 0.7845]], "relaxed_in": "r²SCAN", "starting_structure": "a guess, made by putting other elements into another crystal's structure, and relaxing or resizing it with learned potentials"}, "values": {"electron_mass_mₑ": 1.2, "electron_masses_by_direction_mₑ": {"at 12° from the normal to the ab plane": 1.1, "along b": 1.1, "at 12° from a": 1.6}, "electron_density_of_states_mass_mₑ": 1.9, "effective_density_of_conduction_states_at_300_K_per_cm3": 6.5e+19, "conduction_bottom_at": "near k = (0.07, 1, −0.35)", "distance_to_the_next_conduction_band_eV": 0.02, "hole_mass_mₑ": 3.3, "hole_masses_by_direction_mₑ": {"at 2° from the normal to the bc plane": 2.7, "along b": 3.0, "at 2° from c": 5.3}, "hole_density_of_states_mass_mₑ": 6.7, "effective_density_of_valence_states_at_300_K_per_cm3": 4.4e+20, "valence_top_at": "zone-boundary point k = (0.5, 0.5, 0)", "distance_to_the_next_valence_band_eV": 0.0}, "ground_state": {"method": "r²SCAN", "program": "dft", "energy_above_hull_meV_per_atom": 0, "magnetic_order": "none"}, "notes_on_the_results": {"notes": ["HSE06 puts the valence top near k = (0.33, 0.33, 0.17), so the holes' masses may differ from these."], "on_the_method": {"known_error": "We have no test on bands as narrow as its holes', whose masses depend strongly on the functional, and whose real carriers often hop as small polarons."}}, "run_times": {"this_property": ["r²SCAN single point with band energies, 6 runs (20 atoms, 45 k-points): from 8 s (bands at 63 k-points) to 66 s (bands at 320 k-points) on 16 vCPUs, summing to 2.6 min.", "r²SCAN single point with band energies (20 atoms, 45 k-points, bands at 1 k-point): 9 s on 4 vCPUs (AMD EPYC).", "BoltzTraP2, band interpolation and Boltzmann transport (20 atoms, 8 bands, 634 irreducible k-points): 27 s on 4 vCPUs (AMD EPYC).", "Together these used 44 vCPU-minutes."]}}